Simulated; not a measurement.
{"material": "Fd-3m HfW₂(100) on I-4 ZnGa₂S₄(100)", "family": "metals on semiconductors and insulators", "design": {"substrate": "ZnGa2S4", "film": "HfW2", "fit": 1}, "method": "One abrupt interface between two stoichiometric slabs in vacuum, at 0 K, with the film strained to the substrate. Indices are on the axes of each space group's standard setting. Each crystal was relaxed beforehand in r²SCAN+rVV10 in VASP. The learned potential PET-MAD ranked its faces and endings, and with D3 chose the arrangement, and but for magnetic metals and some other magnets set the film's thinning and inner displacements and each slab's far face, which DFT holds as they are. r²SCAN+rVV10 in our DFT code (PAW, 480 eV, dipole correction) relaxed up to 6 Å on each side of the interface, and the same atoms of each slab alone, for up to three pairs of endings. The values are those of the pair with the highest work of separation less the cost of its two cuts, which is the potential's less what the bare slabs gain in DFT. Band edges are those of the unstrained bulk crystals in HSE06, plus any spin–orbit shift from r²SCAN in VASP, lined up by the atoms' potentials in each slab's middle, and followed to the interface along any field there.", "check_against_measurements": {"summary": "The barriers were compared with published measurements on 249 pairs, whatever face was measured and with a pair's two barriers related by its measured gap, and were 0.45 eV off for electrons and 0.53 for holes (root mean square), with the largest misses on wide gaps. Their differences between two substrates under one metal beat predicting none, though for electrons only narrowly without the gaps of over 5 eV, but those between two metals on one substrate didn't: they were 0.44 eV off against 0.38, though 70% of those measured at 0.2 eV or more had the right sign. The works were compared with those of 62 pairs, mostly from liquid drops on ceramics or glass and then raised by 28% (the median by which the solid metals' calculated surface energies exceed their liquids' measured surface tensions), and were 0.76 J/m² too high on average, most of all on nitrides, SiC and diamond, and their differences were worse than predicting none (1.04 against 0.54 J/m²). The dipole is unchecked. Where two metals' barriers were calculated to differ by 0.65 eV or more, the measured difference was typically a third of that, so a ranking of metals is the calculation's, and may not hold in real contacts. The 25 electron barriers that were calculated at 0.6 eV or less, with 1.5 eV or more for holes, were 0.5 eV too low on average. About a fifth of the library was added after this comparison: most of its magnets, ordered alloys and semimetals, every crystal of over 24 atoms, and those with Pr, Nd or a noble gas. Eleven electron barriers with those metals, seven of them Cr's, were then 0.77 eV off, or 0.43 without Cr on BN, which was 2.2 eV too low. Three more were stopped unfinished.", "properties": {"electron barrier": {"bar": "missed, with an error in a change of substrate of 0.63 eV, against a bar of 0.40 and 1.31 for predicting no change", "least_change_taken_as_resolved": "0.65 eV"}, "hole barrier": {"bar": "missed, with an error in a change of substrate of 0.80 eV, against a bar of 0.40 and 1.71 for predicting no change", "least_change_taken_as_resolved": "0.8 eV"}}, "failed": {"a barrier's change between two metals on one substrate": "an error of 0.44 eV, against a bar of 0.40 and 0.38 for predicting no change", "work of separation": "an error in a change of 1.04 J/m², against a bar of 0.45 and 0.54 for predicting no change"}}, "known_limit": "Against measurements of liquid metals on crystals with a gap, this method's works of separation did worse than predicting no change. They are those of ideal, clean faces, and can be many times the measured ones, above all on diamond, SiC and nitrides. Our DFT code often warns that a k-mesh, which is shifted off Γ, lacks the crystal's symmetry. For 107 bulk crystals with that warning, the HSE06 gaps were within 0.1 eV of VASP's. Its effect on the slabs is untested.", "warnings": ["Nothing tests how far the two crystals would react in time, or whether this interface could be grown. Other faces, endings or oxygen contents can give very different values."], "caution": "Some of these results are doubtful; see the notes after them.", "substrate": {"formula": "ZnGa2S4", "space_group": "I-4", "lattice_lengths_A": [5.279, 5.279, 10.337], "face": "(100)", "cells_in_the_ending": 1, "outer_planes_before_relaxing": "S₂, ZnGa₂ at 1.4 Å, S₄ at 2.7 Å (the cut goes through a plane of S₄, and leaves it partly filled, with S₂)", "on_the_relaxed_bare_face": "each element's outermost atom lies at a depth of 0.0 Å for S, 1.2 Å for Ga and 1.7 Å for Zn", "hse06_gap_eV": 3.57, "r2scan_rvv10_gap_without_spin_orbit_coupling_eV": 2.95, "spin_orbit_coupling_included": true, "bare_ionisation_energy_eV": 7.73, "bare_electron_affinity_eV": 4.15}, "film": {"formula": "HfW2", "space_group": "Fd-3m", "lattice_lengths_A": [7.558, 7.558, 7.558], "face": "(100)", "cells_in_the_ending": 1, "outer_planes_before_relaxing": "Hf, W₂ at 0.9 Å, Hf at 1.9 Å, W₂ at 2.8 Å", "on_the_relaxed_bare_face": "each element's outermost atom lies at a depth of 0.0 Å for Hf and 0.7 Å for W", "note": "The lattice lengths are the unstrained crystal's, and the bare levels the strained film's.", "bare_work_function_eV": 4.05}, "fit": "2 cells of HfW₂(100) on 1 of ZnGa₂S₄(100), with [011] along [010], in 54.6 Å² and 91 atoms; the film is strained by −1.2% and −3.3% in the plane and +2.2% along its normal", "values": {"electron_barrier_eV": 1.37, "hole_barrier_eV": 2.2, "work_of_separation_J_per_m2": 3.34, "shortest_distance_across_A": 2.47, "interface_dipole_eV": -1.47}, "standard_errors": {}, "definitions": {"electron_barrier_eV": "The substrate's conduction edge less the Fermi level.", "hole_barrier_eV": "The Fermi level less the substrate's valence edge.", "work_of_separation_J_per_m2": "The energy to part the interface into two relaxed slabs, with the film still strained.", "shortest_distance_across_A": "The shortest distance between an atom of the substrate and one of the film.", "interface_dipole_eV": "How far joining raises the film's levels against the substrate's, from where a common vacuum level puts them."}, "search": ["the learned potential PET-MAD, with D3's dispersion, relaxed 32 placings of 2 pairs of endings, and has a work of separation of 3.19 J/m² for this one", "ZnGa₂S₄ ends, before relaxing and in one cell of its face, in S₂, ZnGa₂ at 1.4 Å, S₄ at 2.7 Å (the cut goes through a plane of S₄, and leaves it partly filled, with S₂)", "HfW₂ ends, before relaxing and in one cell of its face, in Hf, W₂ at 0.9 Å, Hf at 1.9 Å, W₂ at 2.8 Å"], "other_endings": ["in the same DFT with HfW₂ ending in W₂, Hf at 0.9 Å, W₂ at 1.9 Å, Hf at 2.8 Å, which ranks 1.26 J/m² behind: electron barrier 1.63 eV, hole barrier 1.94 eV, dipole −1.57 eV and work of separation 2.08 J/m², with a bare work function of 4.22 eV for HfW₂ and W–S nearest across (its joined cell's furthest atom, of Zn, moved 0.84 Å)"], "bonding": "shortest distance across 2.47 Å (W–S, the film's atom first); contacts within 1.17 times their covalent radii and 0.7 Å of both atoms' shortest: W–S 7.3 per nm² at 2.47–2.54 Å, Hf–S 14.7 per nm² at 2.49–2.92 Å, W–Ga 7.3 per nm² at 2.55–2.75 Å, W–Zn 3.7 per nm² at 2.70–2.91 Å, Hf–Zn 3.7 per nm² at 2.87–3.32 Å, Hf–Ga 9.2 per nm² at 2.97–3.24 Å", "structure": {"cell_A": [[5.279, 0.0, 0.0], [0.0, 10.337, 0.0], [0.0, 0.0, 44.8]], "symbols": "S S Zn Ga Ga S S S S Zn Ga Ga S S S S Zn Ga Ga S S S S Zn Ga Ga S S S S Zn Ga Ga S S S S Zn Ga Ga S S S S Zn Ga Ga S S W W Hf W W Hf W W Hf W W Hf W W Hf W W Hf W W Hf W W Hf W W Hf W W Hf W W Hf W W Hf W W Hf W W Hf", "substrate_atoms": 49, "positions_from_the_learned_potential_A": [[1.37, 1.21, 6.75], [3.92, 3.96, 6.86], [0.3, 0.4, 8.48], [4.95, 4.75, 8.59], [2.6, 2.52, 7.99], [3.95, 6.54, 9.5], [1.38, 8.98, 9.55], [1.37, 3.78, 9.6], [3.9, 1.4, 9.61], [2.62, 5.21, 10.93], [2.67, 10.33, 10.9], [0.02, 7.77, 10.9], [1.31, 1.34, 12.17], [4.01, 3.83, 12.21], [3.91, 8.98, 12.24], [1.33, 6.54, 12.3], [5.28, 0.0, 13.55], [5.28, 5.17, 13.55], [2.64, 2.58, 13.55], [3.94, 6.52, 14.81], [1.38, 8.98, 14.85], [1.26, 3.81, 14.88], [3.98, 1.36, 14.93], [2.64, 5.17, 16.19], [2.64, 0.0, 16.19], [5.28, 7.75, 16.19], [1.3, 1.36, 17.45], [4.02, 3.81, 17.49], [3.9, 8.98, 17.52], [1.34, 6.52, 17.57], [5.28, 0.0, 18.83], [5.28, 5.17, 18.83], [2.64, 2.58, 18.83], [4.01, 6.55, 20.12], [1.46, 8.97, 20.05], [1.23, 3.79, 20.17], [3.98, 1.37, 20.24], [2.57, 5.19, 21.39], [2.64, 10.3, 21.44], [0.14, 7.78, 21.43], [1.59, 1.09, 23.13], [4.07, 4.03, 22.67], [4.02, 8.99, 22.69], [1.36, 6.48, 22.97], [4.86, 0.34, 24.08], [4.55, 5.81, 24.12], [3.33, 3.09, 24.6], [0.95, 3.39, 25.25], [2.76, 8.49, 25.39], [1.9, 2.04, 38.05], [1.91, 9.62, 38.05], [4.55, 3.25, 37.18], [0.58, 0.67, 36.26], [3.23, 0.66, 36.26], [1.91, 3.25, 35.31], [4.54, 9.71, 34.33], [4.54, 1.96, 34.33], [1.9, 0.66, 33.38], [3.22, 3.25, 32.39], [0.58, 3.25, 32.39], [4.54, 0.66, 31.43], [1.91, 1.96, 30.45], [1.9, 9.71, 30.48], [4.56, 3.25, 29.47], [0.61, 0.67, 28.53], [3.25, 0.66, 28.53], [1.97, 3.25, 27.62], [4.55, 9.68, 26.63], [4.58, 1.92, 26.46], [1.98, 0.63, 25.68], [1.9, 7.21, 38.05], [1.91, 4.46, 38.05], [4.55, 8.42, 37.18], [0.58, 5.84, 36.26], [3.23, 5.83, 36.26], [1.91, 8.42, 35.31], [4.54, 4.54, 34.33], [4.54, 7.13, 34.33], [1.9, 5.83, 33.38], [3.22, 8.42, 32.39], [0.58, 8.42, 32.39], [4.54, 5.83, 31.43], [1.9, 7.12, 30.47], [1.91, 4.54, 30.46], [4.52, 8.42, 29.5], [0.58, 5.83, 28.53], [3.22, 5.85, 28.52], [1.81, 8.42, 27.71], [4.53, 4.54, 26.59], [4.52, 7.1, 26.51], [1.86, 5.93, 25.68]], "relaxed_positions_A": [[1.37, 1.21, 6.75], [3.92, 3.96, 6.86], [0.3, 0.4, 8.48], [4.95, 4.75, 8.59], [2.6, 2.52, 7.99], [3.95, 6.54, 9.5], [1.38, 8.98, 9.55], [1.37, 3.78, 9.6], [3.9, 1.4, 9.61], [2.62, 5.21, 10.93], [2.67, 10.33, 10.9], [0.02, 7.77, 10.9], [1.31, 1.34, 12.17], [4.01, 3.83, 12.21], [3.91, 8.98, 12.24], [1.33, 6.54, 12.3], [5.28, 0.0, 13.55], [5.28, 5.17, 13.55], [2.64, 2.58, 13.55], [3.94, 6.52, 14.81], [1.38, 8.98, 14.85], [1.26, 3.81, 14.88], [3.98, 1.36, 14.93], [2.64, 5.17, 16.19], [2.64, 0.0, 16.19], [5.28, 7.75, 16.19], [1.3, 1.36, 17.45], [4.02, 3.81, 17.49], [3.9, 8.98, 17.52], [1.34, 6.52, 17.57], [5.28, 0.0, 18.83], [5.28, 5.17, 18.83], [2.64, 2.58, 18.83], [4.0, 6.53, 20.12], [1.45, 8.96, 20.03], [1.23, 3.79, 20.16], [3.97, 1.35, 20.23], [2.58, 5.16, 21.42], [2.63, 10.28, 21.45], [0.14, 7.77, 21.43], [1.55, 1.08, 23.07], [4.05, 4.02, 22.72], [4.01, 8.96, 22.68], [1.35, 6.47, 22.94], [4.88, 0.26, 24.11], [4.59, 5.82, 24.12], [3.25, 3.17, 24.66], [0.95, 3.37, 25.22], [2.7, 8.51, 25.37], [1.92, 2.09, 38.03], [1.92, 9.67, 38.02], [4.56, 3.3, 37.16], [0.59, 0.71, 36.24], [3.24, 0.71, 36.24], [1.92, 3.3, 35.29], [4.55, 9.75, 34.31], [4.55, 2.01, 34.31], [1.91, 0.71, 33.36], [3.23, 3.3, 32.37], [0.59, 3.3, 32.37], [4.55, 0.71, 31.41], [1.92, 2.0, 30.43], [1.91, 9.77, 30.46], [4.57, 3.3, 29.45], [0.61, 0.72, 28.5], [3.25, 0.7, 28.5], [1.98, 3.29, 27.6], [4.53, 9.68, 26.63], [4.59, 1.95, 26.46], [1.98, 0.68, 25.67], [1.92, 7.26, 38.03], [1.92, 4.5, 38.02], [4.56, 8.47, 37.16], [0.59, 5.88, 36.24], [3.24, 5.88, 36.24], [1.92, 8.46, 35.29], [4.55, 4.58, 34.31], [4.55, 7.18, 34.31], [1.91, 5.88, 33.36], [3.23, 8.46, 32.37], [0.59, 8.46, 32.37], [4.55, 5.88, 31.41], [1.9, 7.16, 30.45], [1.92, 4.58, 30.44], [4.52, 8.46, 29.5], [0.59, 5.87, 28.5], [3.23, 5.89, 28.5], [1.85, 8.45, 27.71], [4.54, 4.57, 26.57], [4.53, 7.16, 26.48], [1.9, 5.93, 25.7]], "largest_force_eV_per_A": 0.061}, "notes_on_the_results": {"warnings": ["ZnGa₂S₄'s bare levels, and so the dipole, are those of its partly filled plane, and may be far from a real surface's. So may the line-up, where the crystals hardly bond.", "The joined cell has rearranged, moving an atom of S in ZnGa₂S₄ by 3.4 Å, and another search could end elsewhere.", "The crystals have begun to react or mix, and the values include that. These atoms have lost at least half of their shortest bonds to their own crystal, and are bonded to the other: 1 Ga of ZnGa₂S₄ (from S to W), 1 S of ZnGa₂S₄ (from Ga to W) and 1 S of ZnGa₂S₄ (from Zn to Hf)."]}, "run_times": ["structure search with the learned potential PET-MAD and D3 (91 atoms): 208 s on 16 vCPUs (AMD EPYC).", "r²SCAN+rVV10 potentials and edges of a bulk crystal in our DFT code (7 atoms): 5 s on 16 vCPUs (AMD EPYC).", "HSE06 band edges of a bulk crystal in our DFT code (7 atoms): 12 s on 16 vCPUs (AMD EPYC).", "r²SCAN+rVV10 relaxation of a slab in our DFT code, 5 runs (42 to 91 atoms): 111 to 1,109 s each on 16 vCPUs (AMD EPYC, Intel Xeon).", "r²SCAN+rVV10 single point of a slab in our DFT code, 5 runs (42 to 91 atoms): 49 to 553 s each on 16 vCPUs (Intel Xeon)."]}